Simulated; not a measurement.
{"property": "ideal shear strength", "host": "MoS2", "host_structure": "2H", "load": "shear on (1 0 -1 0) along [-1 2 -1 0]", "series": ["Ideal strengths of 2H-MoS2", "The ideal strength of 2H crystals in shear on (1 0 -1 0) along [-1 2 -1 0]"], "definition": "The crystal's (1 0 -1 0) planes, whose normal is z, are sheared evenly towards [-1 2 -1 0], which is x, with its atoms and the other five stresses relaxed. The ideal strength is the first peak of the true stress against the engineering strain, along a path that keeps the cell's periodicity and the symmetry that the load leaves. It is an upper bound for a crystal with no defects, and real ones usually fail far below it.", "method": "r²SCAN+rVV10, rev-vdW-DF2 and optB88-vdW each relaxed the crystal and followed its own path, in VASP 6.6.1 (a patched build), in a cell of 6 atoms with 1,024 k-points and Gaussian smearing of 0.1 eV. All values are from plane waves to 600 eV and the PAW datasets Mo_sv_GW and S_h. Stresses were corrected for the basis's Pulay stress. An optimiser of ours relaxed whatever the load's symmetry leaves free, until what was left should change the stress by about 1% or 0.02 GPa, though a point, even the peak, can be some 6% high where the crystal is about to give way. The highest point was then nudged, within that symmetry, and relaxed again more tightly. A fall of under 2% or 0.03 GPa isn't counted as a peak. The peak is the highest calculated point, so its strain can be off by half a step, and its stress can be about 2% low. HSE06 is a single point at r²SCAN+rVV10's peak, on 72 k-points. Its stress is the slope of its energy along that path, with r²SCAN+rVV10's change to the finer mesh added, so it only estimates its own peak. It has no dispersion. The runs had no spin. r²SCAN+rVV10's path was tested near its highest stress, and further back if it was unstable there. The test took the phonons by finite displacements (Phonopy), at the 4 wavevectors of a supercell of 24 atoms with 64 k-points, and long waves in every direction from the elastic constants under that stress. It misses instabilities at other wavevectors, and any that has healed by that strain. Wavevectors are in the conventional cell's reciprocal vectors. Gaps are those on the k-mesh. There is no spin–orbit coupling, zero-point motion or temperature.", "known_errors": "On the cases calculated so far, the main method missed its check against published measurements, most of them taken from abstracts or at second hand: a crystal's lowest limit in shear differed from the stress at an indenter's first pop-in by 38% (1.9 GPa) at the median of 22 crystals, and was the higher in 12, and the order was right in 83% of the pairs whose measurements differ by over 30%. In a sample of cases, a finer k-mesh with less smearing moved most peaks by under 1%, but several metals' by up to 7%. Where a curve pauses, the mesh can also decide whether that pause counts as the first peak, and so change the value severalfold. Single points in a second code, our DFT code, on the same structures gave most peak stresses within 2%, and all over 1 GPa within 6%. Where PBEsol's peak was estimated in the same way as HSE06's, as a test, it missed that functional's own by 1% at the median, but by over 10% in a few cases. ", "peak_stress_GPa": {"r2SCAN+rVV10": 11.3, "rev-vdW-DF2": 10.4, "optB88-vdW": 10.1, "HSE06": 12.1}, "agreement": "The methods span 2 GPa, or 18% of their mean size.", "strain_at_the_peak_percent": {"r2SCAN+rVV10": 21.0, "rev-vdW-DF2": 19.2, "optB88-vdW": 21.0}, "how_the_path_ends": {"r2SCAN+rVV10, rev-vdW-DF2 and optB88-vdW": "The stress passes through a smooth peak."}, "earlier_instability": "In r²SCAN+rVV10 the path becomes unstable at about 14.5% strain and 9.98 GPa, which is 89% of its highest stress, by a long elastic wave that runs along about (-0.7, 0, 0.7) in x, y and z and moves the atoms along (0, 1, 0). Beyond that the crystal would leave this path. It may fail there, or turn into a less symmetric form that carries more, which wasn't followed.", "peak_stress_over_modulus_under_this_load_r2SCAN+rVV10": 0.132, "unstrained_crystal": {"space_group": "P6_3/mmc (194)", "conventional_cell_to_which_the_indices_refer": {"r2SCAN+rVV10": {"a_ang": 3.174, "c_ang": 12.426, "gamma": 120.0}, "rev-vdW-DF2": {"a_ang": 3.169, "c_ang": 12.362, "gamma": 120.0}, "optB88-vdW": {"a_ang": 3.194, "c_ang": 12.476, "gamma": 120.0}}, "modulus_under_this_load_from_the_elastic_constants_r2SCAN+rVV10_GPa": 86, "the_same_from_a_parabola_through_the_path's_first_three_points_r2SCAN+rVV10_GPa": 86, "structure_r2SCAN+rVV10": {"cell_ang": [[-1.587, 0.0, 2.749], [3.174, 0.0, 0.0], [0.0, 12.426, 0.0]], "atoms_ang": ["Mo 1.587 3.106 0.916", "Mo 0.000 9.319 1.833", "S 1.587 7.764 0.916", "S 0.000 1.551 1.833", "S 0.000 4.662 1.833", "S 1.587 10.875 0.916"]}}, "path_r2SCAN+rVV10": {"columns": ["strain_percent", "stress_GPa", "energy_meV_per_atom", "volume_change_percent", "strain_along_z_percent", "the_Mo–S_bond_that_stretches_most_ang", "space_between_layers_ang", "gap_eV"], "rows": ["0.0 | 0.0 | 0.0 | 0.0 | 0.0 | 2.404 | 3.103 | 1.02", "1.4 | 1.2 | 0.9 | 0.0 | 0.0 | 2.409 | 3.102 | 1.02", "3.5 | 2.96 | 5.9 | 0.1 | 0.1 | 2.418 | 3.102 | 1.02", "7.0 | 5.7 | 23.1 | 0.2 | 0.5 | 2.433 | 3.099 | 1.02", "10.5 | 8.05 | 50.4 | 0.5 | 1.2 | 2.447 | 3.096 | 0.95", "14.0 | 9.82 | 85.8 | 0.8 | 2.0 | 2.461 | 3.09 | 0.85", "17.5 | 10.9 | 127.0 | 1.0 | 3.0 | 2.472 | 3.082 | 0.73", "21.0 | 11.3 | 170.9 | 1.1 | 4.1 | 2.483 | 3.063 | 0.55", "24.5 | 10.9 | 214.6 | 0.6 | 5.3 | 2.492 | 3.015 | 0.32"]}, "tests_of_stability_r2SCAN+rVV10": {"columns": ["strain_percent", "lowest_phonon", "stiffness_of_the_softest_long_wave_GPa"], "rows": ["10.5 | 0.80 THz at Γ | 3.7", "14.0 | 0.74 THz at Γ | 0.5", "17.5 | 0.56 THz at Γ | -3.0"]}, "path_rev-vdW-DF2_strain_percent_and_stress_GPa": "0.0 0.0; 1.4 1.16; 3.5 2.88; 7.0 5.53; 10.5 7.75; 14.0 9.36; 17.5 10.3; 19.2 10.4; 21.0 10.4; 22.8 10.3; 24.5 9.96", "path_optB88-vdW_strain_percent_and_stress_GPa": "0.0 0.0; 1.4 1.1; 3.5 2.71; 7.0 5.21; 10.5 7.32; 14.0 8.88; 17.5 9.82; 19.2 10.0; 21.0 10.1; 24.5 9.85", "at_the_highest_stress_r2SCAN+rVV10": {"space_group": "P2_1/m (11)", "stresses_xx_yy_zz_yz_xz_xy_GPa_tension_positive": [0.0, -0.01, 0.0, 0.0, 11.3, 0.0], "bonds_in_the_cell_with_their_lengths_unstrained_and_here_ang": ["4 Mo–S: 2.40 to 2.48", "4 Mo–S: 2.40 to 2.45", "4 Mo–S: 2.40 to 2.33"], "structure": {"cell_ang": [[-0.989, 0.0, 2.863], [3.133, 0.0, 0.0], [0.0, 12.218, 0.0]], "atoms_ang": ["Mo 1.652 3.054 1.029", "Mo 0.491 9.163 1.834", "S 1.940 7.640 0.828", "S 0.203 1.531 2.034", "S 0.203 4.578 2.034", "S 1.940 10.687 0.828"]}}, "gaps_there_on_HSE06's_mesh_eV": {"HSE06": 1.15, "r2SCAN+rVV10": 0.7}, "run_times": ["r²SCAN+rVV10 relaxation of the crystal, in VASP (6 atoms): 670 s on 16 vCPUs (Intel Xeon).", "r²SCAN+rVV10 relaxations along the path, in VASP, 3 runs (6 atoms): 1,253 to 1,903 s each on 16 vCPUs (AMD EPYC).", "HSE06 single point at the peak, in VASP (6 atoms): 1,711 s on 32 vCPUs (AMD EPYC).", "r²SCAN+rVV10 single point at the peak, in VASP (6 atoms): 54 s on 16 vCPUs (AMD EPYC).", "r²SCAN+rVV10 phonons and stiffness of the unstrained crystal, in VASP (24 atoms): 1,670 s on 32 vCPUs (AMD EPYC).", "r²SCAN+rVV10 phonons and stiffness of the strained crystal, in VASP, 3 runs (24 atoms): 4,231 to 5,634 s each on 32 vCPUs (AMD EPYC).", "rev-vdW-DF2 relaxation of the crystal, in VASP (6 atoms): 238 s on 16 vCPUs (AMD EPYC).", "rev-vdW-DF2 relaxations along the path, in VASP, 3 runs (6 atoms): 1,136 to 1,347 s each on 16 vCPUs (AMD EPYC).", "optB88-vdW relaxation of the crystal, in VASP (6 atoms): 146 s on 16 vCPUs (Intel Xeon).", "optB88-vdW relaxations along the path, in VASP, 3 runs (6 atoms): 121 to 1,335 s each on 16 vCPUs (AMD EPYC, Intel Xeon)."]}